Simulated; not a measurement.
{"series": "Single impacts of Ar at 50 eV on Ge(100), along the normal, aimed at a point 0.1 Å from the middle of the widest gap between the top atoms", "what_changes": "the surface's ending or coverage, and with it the atoms at the aim", "about": "These values are gathered from the members' own records, and the series may have further members that aren't given here. A pair of members is compared in the methods that have both. The methods disagree on it if two put it in opposite orders, each by more than any stated margin, and it's otherwise too close to tell if one is within that margin. Signs are counted likewise. A percentage is null where the mean size is within the margin. Agreement between methods doesn't show that they're right.", "quantities": [{"quantity": "the share of its energy that the projectile takes away, in %", "methods_and_checks": ["Each value is from one trajectory of a neutral atom into a slab at rest, by Born–Oppenheimer dynamics in VASP in the functional that is named. It hasn't been checked against measurements. The periodic cells are small, which can change what leaves and the damage. Such cells were tested against much larger ones with Ar, on a learned potential. Where either cell lost an atom off its top, both lost as many in about 70%. The counts of broken bonds differed by 28% of their mean. Bonds are judged by distance."], "members": [{"member": "Ge(100)-(2×1), with one Cl on each dimer atom", "note": "In r²SCAN: The Ar is reflected, and keeps 4.12 eV (8.2% of its energy). Knocked out through the back: Ge. The impact reaches the slab's back, so the slab wasn't relaxed. Its own record lists a doubt.", "r²SCAN": 8.2}, {"member": "bare Ge(100), with buckled dimers (p(2×2))", "note": "In r²SCAN: The Ar is reflected, and keeps 5.42 eV (10.8% of its energy). Nothing else leaves within 657 fs. Its own record lists a doubt.", "r²SCAN": 10.8}]}, {"quantity": "the projectile's greatest depth beneath the top layer of Ge atoms, in Å", "methods_and_checks": ["Each value is from one trajectory of a neutral atom into a slab at rest, by Born–Oppenheimer dynamics in VASP in the functional that is named. It hasn't been checked against measurements. That layer's height is the one above which the slab at rest has about one such atom per 30 Å²."], "members": [{"member": "Ge(100)-(2×1), with one Cl on each dimer atom", "note": "Its highest Ge, which is bonded to 3 Ge and 1 Cl, lies 0.0 Å above that layer, and its highest atom of any kind 2.0 Å. Its own record lists a doubt.", "r²SCAN": 1.41}, {"member": "bare Ge(100), with buckled dimers (p(2×2))", "note": "Its highest Ge, which is bonded to 3 Ge, lies 0.8 Å above that layer, and its highest atom of any kind 0.8 Å. Its own record lists a doubt.", "r²SCAN": 1.0}]}, {"quantity": "the greatest kinetic energy of any of the slab's atoms, in eV", "methods_and_checks": ["Each value is from one trajectory of a neutral atom into a slab at rest, by Born–Oppenheimer dynamics in VASP in the functional that is named. It hasn't been checked against measurements."], "members": [{"member": "Ge(100)-(2×1), with one Cl on each dimer atom", "note": "Its own record lists a doubt.", "r²SCAN": 35.53}, {"member": "bare Ge(100), with buckled dimers (p(2×2))", "note": "Its own record lists a doubt.", "r²SCAN": 34.71}]}, {"quantity": "the potential energy at the step with the greatest force on the projectile, in eV", "methods_and_checks": ["Single points in VASP on structures from one r²SCAN trajectory for each member, counted from the slab at rest and the projectile far away. All the methods share those structures, and what an impact leaves is partly chance, so their agreement doesn't make a jump between members a trend. No such energy has been checked against a measurement."], "members": [{"member": "Ge(100)-(2×1), with one Cl on each dimer atom", "note": "Its own record lists a doubt.", "r²SCAN": 34.37, "r²SCAN+rVV10": 34.14, "PBEsol": 33.0, "RPBE": 34.93}, {"member": "bare Ge(100), with buckled dimers (p(2×2))", "note": "Its own record lists a doubt.", "r²SCAN": 33.23, "r²SCAN+rVV10": 33.01, "PBEsol": 31.71, "RPBE": 33.67}], "agreement": {"margin": 0.2, "all methods": {"on_each_member's_sign": {"agree": 2, "disagree": 0}, "on_each_pair's_order": {"agree": 1, "disagree": 0}}, "r²SCAN+rVV10 against r²SCAN": {"on_each_member's_sign": {"agree": 2, "disagree": 0}, "on_each_pair's_order": {"agree": 1, "disagree": 0}, "mean_difference": -0.225, "mean_absolute_difference_as_percent_of_the_mean_size": 0.7, "mean_absolute_difference_in_changes_between_members_as_percent_of_their_mean_size": 0.9}, "PBEsol against r²SCAN": {"on_each_member's_sign": {"agree": 2, "disagree": 0}, "on_each_pair's_order": {"agree": 1, "disagree": 0}, "mean_difference": -1.44, "mean_absolute_difference_as_percent_of_the_mean_size": 4.3, "mean_absolute_difference_in_changes_between_members_as_percent_of_their_mean_size": 13.2}, "RPBE against r²SCAN": {"on_each_member's_sign": {"agree": 2, "disagree": 0}, "on_each_pair's_order": {"agree": 1, "disagree": 0}, "mean_difference": 0.5, "mean_absolute_difference_as_percent_of_the_mean_size": 1.5, "mean_absolute_difference_in_changes_between_members_as_percent_of_their_mean_size": 10.5}}}]}